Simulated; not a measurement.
{"formula": "MoTe3", "space_group": "P2_1/c", "property": "orbital make-up of the electronic states", "method": {"name": "r²SCAN+rVV10, with Löwdin's projections of the states", "program": "our DFT code", "known_error": "In our tests on 61 crystals, our DFT code and VASP agreed within 0.05 eV on a centre and 1 point on a share nine times in ten, but another choice of orbitals often changes a share by 10 to 60% of itself, and typically moves a centre by 0.1 eV, or by 0.3 for an early metal's d and 0.7 for a metal's p."}, "notes": ["Our DFT code projects the states on free atoms' orbitals, made orthogonal by Löwdin's method, and our own script averages over energy, so counts and shares are approximate.", "A shell's centre is the mean energy of the middle 80% of its filled states, over all its element's atoms, and its marks are the means around their 10% and 90% points. Its count includes its share of the bonds, so a formally empty shell has one too.", "Energies are from the valence-band top, and states are counted down to −17 eV. A shell may have gaps between its marks, so its centre is a mean and needn't be a level. Weight in a distant band can pull a mark far out, and the centre too.", "The shares of the highest filled and the lowest empty state are means over any states that are degenerate with them. Those within 0.3 eV can differ, since a flatter band nearby can outweigh that state.", "The rest of the states lies in shells that aren't named, such as most elements' outer s, or in no orbital, as between the atoms. Most metals' empty p shells aren't projected on, so their neighbours' counts and shares take in part of that weight.", "These states are calculated without spin–orbit coupling, which would split Te 5p.", "The remaining notes are on the crystal's structure and ground state.", "r²SCAN+rVV10 can choose the wrong magnetic order, or give one to a crystal that really has none."], "caution": "The crystal's structure or ground state is in some doubt; see the notes after the results.", "structure": {"cell": {"a": 8.119, "b": 10.866, "c": 11.326, "beta": 117.22}, "sites": [["Mo", "4e", 0.0003, -0.0003, 0.1377], ["Mo", "4e", 0.0293, 0.743, 0.5097], ["Te", "4e", 0.1841, 0.1223, 0.3875], ["Te", "4e", 0.1831, 0.1213, 0.7317], ["Te", "4e", 0.2668, 0.0996, 0.088], ["Te", "4e", 0.2753, 0.5609, 0.0887], ["Te", "4e", 0.2843, 0.6613, 0.4382], ["Te", "4e", 0.2848, 0.6628, 0.7501]], "relaxed_in": "r²SCAN+rVV10", "starting_structure": "a guess, made by putting other elements into another crystal's structure, and relaxing or resizing it with learned potentials"}, "values": {"filled_shells": {"Mo 4d": {"electrons_per_atom": 5.4, "centre_eV": -2.2, "lower_mark_eV": -5.8, "upper_mark_eV": -0.4}, "Te 5s": {"electrons_per_atom": 1.8, "centre_eV": -11.41, "lower_mark_eV": -13.0, "upper_mark_eV": -7.1}, "Te 5p": {"electrons_per_atom": 4.1, "centre_eV": -3.13, "lower_mark_eV": -5.8, "upper_mark_eV": -0.9}}, "shares_within_0.3_eV_of_the_valence_band_top_percent": {"Mo 4d": 53, "Te 5p": 43, "Te 5s": 1, "the rest": 2}, "shares_within_0.3_eV_of_the_conduction_band_bottom_percent": {"Te 5p": 56, "Mo 4d": 37, "Te 5s": 4, "the rest": 4}, "shares_of_the_highest_filled_state_percent": {"Mo 4d": 51, "Te 5p": 44, "Te 5s": 2, "the rest": 3}, "shares_of_the_lowest_empty_state_percent": {"Te 5p": 47, "Mo 4d": 46, "Te 5s": 4, "the rest": 3}}, "ground_state": {"method": "r²SCAN+rVV10", "program": "our DFT code", "energy_above_hull_meV_per_atom": 58, "magnetic_order": "antiferromagnetic"}, "notes_on_the_results": {"notes": ["The remaining notes are on the crystal's structure and ground state.", "The ground state's band edges weren't searched for again with spin–orbit coupling, so its gap with that may be too wide.", "Calculated moments can open a gap as narrow as this crystal's in one that is really a metal, as r²SCAN's do in TaSe₂, though a real gap may also be wider."]}, "run_times": {"this_property": ["Our DFT code, r²SCAN+rVV10 single point with density of states (32 atoms, 36 k-points, 210-point k-mesh for the density of states, spin-polarised): 24 min on 16 vCPUs (AMD EPYC)."]}}